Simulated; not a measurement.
{"material": "Fm-3m TiN(100) on I4/mmm Sr₂TiO₄(001)", "family": "metals on semiconductors and insulators", "design": {"substrate": "Sr2TiO4", "film": "TiN", "fit": 1}, "method": "One abrupt interface between two stoichiometric slabs in vacuum, at 0 K, with the film strained to the substrate. Indices are on the axes of each space group's standard setting. Each crystal was relaxed beforehand in r²SCAN+rVV10 in VASP. The learned potential PET-MAD ranked its faces and endings, and with D3 chose the arrangement, and but for magnetic metals and some other magnets set the film's thinning and inner displacements and each slab's far face, which DFT holds as they are. r²SCAN+rVV10 in our DFT code (PAW, 480 eV, dipole correction) relaxed up to 6 Å on each side of the interface, and the same atoms of each slab alone, for up to three pairs of endings. The values are those of the pair with the highest work of separation less the cost of its two cuts, which is the potential's less what the bare slabs gain in DFT. Band edges are those of the unstrained bulk crystals in HSE06, plus any spin–orbit shift from r²SCAN in VASP, lined up by the atoms' potentials in each slab's middle, and followed to the interface along any field there.", "check_against_measurements": {"summary": "The barriers were compared with published measurements on 249 pairs, whatever face was measured and with a pair's two barriers related by its measured gap, and were 0.45 eV off for electrons and 0.53 for holes (root mean square), with the largest misses on wide gaps. Their differences between two substrates under one metal beat predicting none, though for electrons only narrowly without the gaps of over 5 eV, but those between two metals on one substrate didn't: they were 0.44 eV off against 0.38, though 70% of those measured at 0.2 eV or more had the right sign. The works were compared with those of 62 pairs, mostly from liquid drops on ceramics or glass and then raised by 28% (the median by which the solid metals' calculated surface energies exceed their liquids' measured surface tensions), and were 0.76 J/m² too high on average, most of all on nitrides, SiC and diamond, and their differences were worse than predicting none (1.04 against 0.54 J/m²). The dipole is unchecked. Where two metals' barriers were calculated to differ by 0.65 eV or more, the measured difference was typically a third of that, so a ranking of metals is the calculation's, and may not hold in real contacts. The 25 electron barriers that were calculated at 0.6 eV or less, with 1.5 eV or more for holes, were 0.5 eV too low on average. About a fifth of the library was added after this comparison: most of its magnets, ordered alloys and semimetals, every crystal of over 24 atoms, and those with Pr, Nd or a noble gas. Eleven electron barriers with those metals, seven of them Cr's, were then 0.77 eV off, or 0.43 without Cr on BN, which was 2.2 eV too low. Three more were stopped unfinished.", "properties": {"electron barrier": {"bar": "missed, with an error in a change of substrate of 0.63 eV, against a bar of 0.40 and 1.31 for predicting no change", "least_change_taken_as_resolved": "0.65 eV"}, "hole barrier": {"bar": "missed, with an error in a change of substrate of 0.80 eV, against a bar of 0.40 and 1.71 for predicting no change", "least_change_taken_as_resolved": "0.8 eV"}}, "failed": {"a barrier's change between two metals on one substrate": "an error of 0.44 eV, against a bar of 0.40 and 0.38 for predicting no change", "work of separation": "an error in a change of 1.04 J/m², against a bar of 0.45 and 0.54 for predicting no change"}}, "known_limit": "Against measurements of liquid metals on crystals with a gap, this method's works of separation did worse than predicting no change. They are those of ideal, clean faces, and can be many times the measured ones, above all on diamond, SiC and nitrides. Our DFT code often warns that a k-mesh, which is shifted off Γ, lacks the crystal's symmetry. For 107 bulk crystals with that warning, the HSE06 gaps were within 0.1 eV of VASP's. Its effect on the slabs is untested.", "warnings": ["Nothing tests how far the two crystals would react in time, or whether this interface could be grown. Other faces, endings or oxygen contents can give very different values."], "caution": "Some of these results are doubtful; see the notes after them.", "substrate": {"formula": "Sr2TiO4", "space_group": "I4/mmm", "lattice_lengths_A": [3.881, 3.881, 12.579], "face": "(001)", "cells_in_the_ending": 1, "outer_planes_before_relaxing": "SrO, TiO₂ at 2.0 Å", "on_the_relaxed_bare_face": "each element's outermost atom lies at a depth of 0.0 Å for O, 0.2 Å for Sr and 1.9 Å for Ti", "hse06_gap_eV": 3.53, "r2scan_rvv10_gap_without_spin_orbit_coupling_eV": 2.43, "spin_orbit_coupling_included": true, "bare_ionisation_energy_eV": 4.86, "bare_electron_affinity_eV": 1.32}, "film": {"formula": "TiN", "space_group": "Fm-3m", "lattice_lengths_A": [4.233, 4.233, 4.233], "face": "(100)", "cells_in_the_ending": 1, "outer_planes_before_relaxing": "TiN, TiN at 2.1 Å", "on_the_relaxed_bare_face": "each element's outermost atom lies at a depth of 0.0 Å for N and 0.1 Å for Ti", "note": "The lattice lengths are the unstrained crystal's, and the bare levels the strained film's.", "bare_work_function_eV": 2.85}, "fit": "8 cells of TiN(100) on 5 of Sr₂TiO₄(001), with [010] along [2-10], in 75.3 Å² and 201 atoms; the film is strained by +2.5% and +2.5% in the plane and −0.8% along its normal", "values": {"electron_barrier_eV": 0.16, "hole_barrier_eV": 3.37, "work_of_separation_J_per_m2": 0.89, "shortest_distance_across_A": 1.91, "interface_dipole_eV": 1.36}, "standard_errors": {"electron_barrier_eV": 0.2, "hole_barrier_eV": 0.2, "interface_dipole_eV": 0.2}, "definitions": {"electron_barrier_eV": "The substrate's conduction edge less the Fermi level.", "hole_barrier_eV": "The Fermi level less the substrate's valence edge.", "work_of_separation_J_per_m2": "The energy to part the interface into two relaxed slabs, with the film still strained.", "shortest_distance_across_A": "The shortest distance between an atom of the substrate and one of the film.", "interface_dipole_eV": "How far joining raises the film's levels against the substrate's, from where a common vacuum level puts them.", "standard_errors": "Rough allowances for tied endings, a field in a slab, charge in r²SCAN's bands or a semimetal's gap on the k-mesh. They aren't statistical, and leave out the method's own error."}, "search": ["the learned potential PET-MAD, with D3's dispersion, relaxed 32 placings, and has a work of separation of 1.04 J/m² for this one", "Sr₂TiO₄ ends, before relaxing and in one cell of its face, in SrO, TiO₂ at 2.0 Å", "TiN ends, before relaxing and in one cell of its face, in TiN, TiN at 2.1 Å"], "other_endings": [], "bonding": "shortest distance across 1.91 Å (Ti–O, the film's atom first); contacts within 1.17 times their covalent radii and 0.7 Å of both atoms' shortest: Ti–O 2.7 per nm² at 1.91–1.92 Å, N–Sr 6.6 per nm² at 2.71–3.08 Å, Ti–Sr 8.0 per nm² at 3.13–3.39 Å", "structure": {"cell_A": [[3.881, 7.763, 0.0], [-7.763, 3.881, 0.0], [0.0, 0.0, 43.2]], "symbols": "O Sr Ti O O Sr O O Sr Ti O O Sr O O Sr Ti O O Sr O O Sr Ti O O Sr O O Sr Ti O O Sr O O Sr Ti O O Sr O O Sr Ti O O Sr O O Sr Ti O O Sr O O Sr Ti O O Sr O O Sr Ti O O Sr O O Sr Ti O O Sr O O Sr Ti O O Sr O O Sr Ti O O Sr O O Sr Ti O O Sr O O Sr Ti O O Sr O Ti N Ti N Ti N Ti N Ti N Ti N Ti N Ti N Ti N Ti N Ti N Ti N Ti N Ti N Ti N Ti N Ti N Ti N Ti N Ti N Ti N Ti N Ti N Ti N Ti N Ti N Ti N Ti N Ti N Ti N Ti N Ti N Ti N Ti N Ti N Ti N Ti N Ti N Ti N Ti N Ti N Ti N Ti N Ti N Ti N Ti N Ti N Ti N", "substrate_atoms": 105, "positions_from_the_learned_potential_A": [[-3.89, 3.88, 6.77], [-1.94, 5.83, 6.94], [-3.88, 3.89, 8.71], [-1.94, 3.88, 8.72], [-3.88, 5.82, 8.72], [-1.94, 5.82, 10.57], [-3.89, 3.88, 10.72], [-1.94, 5.82, 13.04], [-3.88, 3.88, 13.19], [-1.94, 5.82, 15.02], [-3.88, 5.82, 15.02], [-1.94, 3.88, 15.02], [-3.88, 3.88, 16.86], [-1.94, 5.82, 17.01], [-3.88, 3.94, 19.38], [-1.9, 5.75, 19.49], [-3.86, 3.9, 21.45], [-1.94, 3.88, 21.45], [-3.84, 5.89, 21.43], [-1.88, 6.02, 23.19], [0.01, 7.77, 23.23], [-3.89, 7.76, 6.77], [-1.94, 9.71, 6.94], [-3.88, 7.77, 8.71], [-1.94, 7.76, 8.72], [-3.88, 9.7, 8.72], [-1.94, 9.71, 10.57], [-3.89, 7.76, 10.72], [-1.94, 9.7, 13.04], [-3.88, 7.76, 13.19], [-1.94, 9.7, 15.02], [-3.88, 9.7, 15.02], [-1.94, 7.76, 15.02], [-3.88, 7.76, 16.86], [-1.94, 9.7, 17.01], [-3.88, 7.75, 19.32], [-1.81, 9.72, 19.47], [-3.86, 7.77, 21.13], [-1.95, 7.78, 21.32], [-3.87, 9.7, 21.36], [-1.99, 9.8, 23.17], [-4.08, 3.94, 23.28], [3.87, 7.76, 6.77], [-5.82, 5.83, 6.94], [-7.76, 3.89, 8.71], [-5.83, 3.88, 8.72], [-0.0, 1.94, 8.72], [-5.82, 5.82, 10.57], [3.88, 7.76, 10.72], [-5.82, 5.82, 13.04], [-7.76, 3.88, 13.19], [-5.82, 5.82, 15.02], [0.0, 1.94, 15.02], [-5.82, 3.88, 15.02], [-7.76, 3.88, 16.86], [-5.82, 5.82, 17.01], [-7.76, 3.88, 19.32], [-5.82, 5.82, 19.48], [3.86, 7.74, 21.13], [-5.88, 3.9, 21.35], [-0.03, 1.86, 21.43], [-5.83, 5.81, 23.17], [-3.6, 7.98, 23.76], [-0.01, 3.88, 6.77], [1.95, 5.83, 6.94], [0.0, 3.89, 8.71], [1.94, 3.88, 8.72], [-0.0, 5.82, 8.72], [1.94, 5.82, 10.57], [-0.0, 3.88, 10.72], [1.94, 5.82, 13.04], [0.0, 3.88, 13.19], [1.94, 5.82, 15.02], [0.0, 5.82, 15.02], [-5.82, 7.76, 15.02], [0.0, 3.88, 16.86], [1.94, 5.82, 17.01], [0.02, 3.82, 19.38], [1.81, 5.8, 19.47], [-0.01, 3.86, 21.45], [-5.75, 7.74, 21.36], [-0.01, 5.8, 21.34], [2.02, 5.72, 23.17], [3.64, 7.54, 23.75], [-0.01, 7.76, 6.77], [-1.94, 1.95, 6.94], [0.0, 7.77, 8.71], [1.94, 7.76, 8.72], [-0.0, 9.7, 8.72], [-1.94, 1.94, 10.57], [-0.0, 7.76, 10.72], [-1.94, 1.94, 13.04], [0.0, 7.76, 13.19], [-1.94, 1.94, 15.02], [-3.88, 1.94, 15.02], [1.94, 7.76, 15.02], [0.0, 7.76, 16.86], [-1.94, 1.94, 17.01], [0.01, 7.76, 19.34], [-1.98, 2.01, 19.49], [0.0, 7.76, 21.35], [1.97, 7.73, 21.32], [-3.86, 1.96, 21.33], [-2.0, 1.74, 23.19], [0.2, 3.81, 23.28], [-4.33, 6.3, 36.27], [1.49, 3.39, 36.43], [1.49, 3.39, 34.3], [-4.34, 6.3, 34.32], [-4.34, 6.3, 32.23], [1.49, 3.39, 32.21], [1.5, 3.39, 30.11], [-4.34, 6.31, 30.14], [-4.36, 6.34, 28.03], [1.48, 3.41, 28.03], [1.36, 3.45, 26.09], [-4.36, 6.22, 25.88], [-2.39, 10.18, 36.27], [3.43, 7.27, 36.43], [3.43, 7.27, 34.3], [-2.39, 10.18, 34.32], [-2.4, 10.18, 32.23], [3.43, 7.27, 32.21], [3.43, 7.26, 30.1], [-2.4, 10.18, 30.11], [-2.45, 10.16, 27.97], [3.45, 7.27, 27.93], [3.56, 7.45, 25.65], [-2.31, 10.2, 25.81], [-3.36, 3.39, 36.27], [-5.3, 4.36, 36.43], [-5.31, 4.36, 34.3], [-3.36, 3.39, 34.32], [-3.37, 3.39, 32.23], [-5.31, 4.36, 32.21], [-5.32, 4.35, 30.1], [-3.37, 3.38, 30.17], [-3.39, 3.36, 28.11], [-5.3, 4.34, 28.03], [-5.17, 4.3, 26.08], [-3.31, 3.36, 25.99], [-0.45, 4.36, 36.27], [-2.39, 5.33, 36.43], [-2.4, 5.33, 34.3], [-0.45, 4.36, 34.32], [-0.46, 4.36, 32.23], [-2.39, 5.33, 32.21], [-2.4, 5.35, 30.14], [-0.45, 4.36, 30.17], [-0.44, 4.39, 28.11], [-2.41, 5.33, 28.1], [-2.39, 5.28, 26.19], [-0.51, 4.39, 25.99], [-1.42, 7.27, 36.27], [-3.36, 8.24, 36.43], [-3.37, 8.24, 34.3], [-1.42, 7.27, 34.32], [-1.43, 7.27, 32.23], [-3.36, 8.24, 32.21], [-3.38, 8.25, 30.09], [-1.43, 7.28, 30.14], [-1.49, 7.3, 28.03], [-3.39, 8.24, 27.93], [-3.51, 8.07, 25.65], [-1.45, 7.21, 25.89], [1.49, 8.24, 36.27], [-0.45, 9.21, 36.43], [-0.46, 9.21, 34.3], [1.49, 8.24, 34.32], [1.48, 8.24, 32.23], [-0.45, 9.21, 32.21], [-0.47, 9.2, 30.11], [1.49, 8.24, 30.14], [1.54, 8.21, 28.03], [-0.46, 9.19, 28.03], [-0.41, 9.18, 26.1], [1.51, 8.3, 25.88], [0.52, 1.45, 36.27], [-1.42, 2.42, 36.43], [-1.43, 2.42, 34.3], [0.52, 1.45, 34.32], [0.51, 1.45, 32.23], [-1.42, 2.42, 32.21], [-1.42, 2.4, 30.13], [0.52, 1.44, 30.14], [0.53, 1.4, 28.03], [-1.41, 2.42, 28.1], [-1.42, 2.47, 26.19], [0.54, 1.53, 25.87], [2.46, 5.33, 36.27], [0.52, 6.3, 36.43], [0.52, 6.3, 34.3], [2.46, 5.33, 34.32], [2.45, 5.33, 32.23], [0.52, 6.3, 32.21], [0.53, 6.31, 30.11], [2.46, 5.34, 30.11], [2.5, 5.36, 27.97], [0.51, 6.32, 28.04], [0.46, 6.33, 26.1], [2.37, 5.31, 25.81]], "relaxed_positions_A": [[-3.89, 3.88, 6.77], [-1.94, 5.83, 6.94], [-3.88, 3.89, 8.71], [-1.94, 3.88, 8.72], [-3.88, 5.82, 8.72], [-1.94, 5.82, 10.57], [-3.89, 3.88, 10.72], [-1.94, 5.82, 13.04], [-3.88, 3.88, 13.19], [-1.94, 5.82, 15.02], [-3.88, 5.82, 15.02], [-1.94, 3.88, 15.02], [-3.88, 3.88, 16.86], [-1.94, 5.82, 17.01], [-3.88, 3.93, 19.35], [-1.9, 5.74, 19.5], [-3.87, 3.9, 21.45], [-1.94, 3.88, 21.46], [-3.85, 5.89, 21.41], [-1.89, 6.03, 23.17], [0.0, 7.77, 23.23], [-3.89, 7.76, 6.77], [-1.94, 9.71, 6.94], [-3.88, 7.77, 8.71], [-1.94, 7.76, 8.72], [-3.88, 9.7, 8.72], [-1.94, 9.71, 10.57], [-3.89, 7.76, 10.72], [-1.94, 9.7, 13.04], [-3.88, 7.76, 13.19], [-1.94, 9.7, 15.02], [-3.88, 9.7, 15.02], [-1.94, 7.76, 15.02], [-3.88, 7.76, 16.86], [-1.94, 9.7, 17.01], [-3.88, 7.76, 19.29], [-1.8, 9.72, 19.48], [-3.86, 7.78, 21.11], [-1.95, 7.79, 21.3], [-3.88, 9.7, 21.34], [-2.01, 9.8, 23.16], [-4.1, 3.95, 23.29], [3.87, 7.76, 6.77], [-5.82, 5.83, 6.94], [-7.76, 3.89, 8.71], [-5.83, 3.88, 8.72], [-0.0, 1.94, 8.72], [-5.82, 5.82, 10.57], [3.88, 7.76, 10.72], [-5.82, 5.82, 13.04], [-7.76, 3.88, 13.19], [-5.82, 5.82, 15.02], [0.0, 1.94, 15.02], [-5.82, 3.88, 15.02], [-7.76, 3.88, 16.86], [-5.82, 5.82, 17.01], [-7.76, 3.88, 19.29], [-5.82, 5.82, 19.49], [3.87, 7.75, 21.11], [-5.88, 3.9, 21.33], [-0.03, 1.87, 21.4], [-5.83, 5.81, 23.16], [-3.61, 7.96, 23.75], [-0.01, 3.88, 6.77], [1.95, 5.83, 6.94], [0.0, 3.89, 8.71], [1.94, 3.88, 8.72], [-0.0, 5.82, 8.72], [1.94, 5.82, 10.57], [-0.0, 3.88, 10.72], [1.94, 5.82, 13.04], [0.0, 3.88, 13.19], [1.94, 5.82, 15.02], [0.0, 5.82, 15.02], [-5.82, 7.76, 15.02], [0.0, 3.88, 16.86], [1.94, 5.82, 17.01], [0.01, 3.83, 19.35], [1.81, 5.8, 19.48], [-0.01, 3.86, 21.45], [-5.75, 7.74, 21.33], [-0.01, 5.8, 21.33], [2.03, 5.72, 23.16], [3.65, 7.56, 23.74], [-0.01, 7.76, 6.77], [-1.94, 1.95, 6.94], [0.0, 7.77, 8.71], [1.94, 7.76, 8.72], [-0.0, 9.7, 8.72], [-1.94, 1.94, 10.57], [-0.0, 7.76, 10.72], [-1.94, 1.94, 13.04], [0.0, 7.76, 13.19], [-1.94, 1.94, 15.02], [-3.88, 1.94, 15.02], [1.94, 7.76, 15.02], [0.0, 7.76, 16.86], [-1.94, 1.94, 17.01], [0.01, 7.76, 19.31], [-1.97, 2.02, 19.5], [0.0, 7.76, 21.35], [1.96, 7.74, 21.31], [-3.86, 1.96, 21.33], [-1.98, 1.74, 23.17], [0.22, 3.81, 23.28], [-4.34, 6.3, 36.26], [1.49, 3.39, 36.42], [1.48, 3.39, 34.29], [-4.34, 6.3, 34.31], [-4.34, 6.3, 32.22], [1.48, 3.39, 32.2], [1.46, 3.36, 30.1], [-4.35, 6.31, 30.14], [-4.36, 6.37, 28.05], [1.47, 3.4, 28.03], [1.3, 3.45, 26.08], [-4.36, 6.22, 25.88], [-2.4, 10.18, 36.26], [3.43, 7.27, 36.42], [3.42, 7.27, 34.29], [-2.4, 10.18, 34.31], [-2.4, 10.18, 32.22], [3.42, 7.27, 32.2], [3.42, 7.31, 30.1], [-2.41, 10.18, 30.11], [-2.5, 10.14, 27.99], [3.45, 7.27, 27.93], [3.56, 7.49, 25.65], [-2.31, 10.23, 25.82], [-3.37, 3.39, 36.26], [-5.31, 4.36, 36.42], [-5.31, 4.36, 34.29], [-3.37, 3.39, 34.31], [-3.37, 3.39, 32.22], [-5.31, 4.36, 32.2], [-5.29, 4.39, 30.1], [-3.38, 3.38, 30.17], [-3.42, 3.35, 28.11], [-5.3, 4.34, 28.02], [-5.12, 4.3, 26.07], [-3.32, 3.35, 25.98], [-0.46, 4.36, 36.26], [-2.4, 5.33, 36.42], [-2.4, 5.33, 34.29], [-0.46, 4.36, 34.31], [-0.46, 4.36, 32.22], [-2.4, 5.33, 32.2], [-2.4, 5.33, 30.14], [-0.45, 4.36, 30.17], [-0.42, 4.39, 28.12], [-2.4, 5.32, 28.08], [-2.36, 5.26, 26.18], [-0.51, 4.4, 25.99], [-1.43, 7.27, 36.26], [-3.37, 8.24, 36.42], [-3.37, 8.24, 34.29], [-1.43, 7.27, 34.31], [-1.43, 7.27, 32.22], [-3.37, 8.24, 32.2], [-3.37, 8.2, 30.1], [-1.44, 7.28, 30.14], [-1.52, 7.34, 28.05], [-3.4, 8.24, 27.93], [-3.53, 8.03, 25.66], [-1.46, 7.22, 25.89], [1.48, 8.24, 36.26], [-0.45, 9.21, 36.42], [-0.46, 9.21, 34.29], [1.48, 8.24, 34.31], [1.48, 8.24, 32.22], [-0.46, 9.21, 32.2], [-0.43, 9.19, 30.1], [1.49, 8.23, 30.14], [1.57, 8.17, 28.05], [-0.46, 9.19, 28.02], [-0.41, 9.17, 26.09], [1.51, 8.29, 25.89], [0.51, 1.45, 36.26], [-1.43, 2.42, 36.42], [-1.43, 2.42, 34.29], [0.51, 1.45, 34.31], [0.51, 1.45, 32.22], [-1.43, 2.42, 32.2], [-1.43, 2.42, 30.14], [0.52, 1.44, 30.14], [0.54, 1.37, 28.05], [-1.42, 2.42, 28.08], [-1.46, 2.49, 26.18], [0.53, 1.53, 25.88], [2.45, 5.33, 36.26], [0.52, 6.3, 36.42], [0.51, 6.3, 34.29], [2.45, 5.33, 34.31], [2.45, 5.33, 32.22], [0.51, 6.3, 32.2], [0.49, 6.32, 30.1], [2.46, 5.33, 30.11], [2.56, 5.38, 27.99], [0.51, 6.31, 28.03], [0.46, 6.33, 26.09], [2.36, 5.28, 25.83]], "largest_force_eV_per_A": 0.053}, "notes_on_the_results": {"warnings": ["The Fermi level has reached r²SCAN's own conduction band, whose carriers hold it back, so the barriers are less sure. The edges are read just behind the relaxed atoms.", "The crystals have begun to react or mix, and the values include that. These atoms have lost at least half of their shortest bonds to their own crystal, and are bonded to the other: 2 O of Sr₂TiO₄ (from Ti to Ti)."]}, "run_times": ["structure search with the learned potential PET-MAD and D3 (201 atoms): 420 s on 16 vCPUs (AMD EPYC).", "r²SCAN+rVV10 potentials and edges of a bulk crystal in our DFT code (7 atoms): 4 s on 16 vCPUs (AMD EPYC).", "HSE06 band edges of a bulk crystal in our DFT code (7 atoms): 5 s on 16 vCPUs (AMD EPYC).", "r²SCAN+rVV10 relaxation of a slab in our DFT code, 3 runs (96 to 201 atoms): 69 to 344 s each on 16 vCPUs (AMD EPYC).", "r²SCAN+rVV10 single point of a slab in our DFT code, 3 runs (96 to 201 atoms): 92 to 484 s each on 16 vCPUs (AMD EPYC)."]}